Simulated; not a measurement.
{"reaction": "Mo(cyclo[CH2CHCHCHCHCHCH])(CO)2 + C6H5OH → MoH(cyclo[CH2CHCHCHCHCHCH])(OC6H5)(CO)2", "site": "C6H5OH stands for a phenolic hydroxyl. The surface is an oxidised carbon mask, or a resist.", "fragment": "Mo(cyclo[CH2CHCHCHCHCHCH])(CO)2 is a fragment of the precursor Mo(cyclo[CH2CHCHCHCHCHCH])(CO)3, and the cost of making it is left out.", "what": "Oxidative addition. It breaks H–O, and makes Mo–H and Mo–O.", "about": "In area-selective deposition, unwanted growth often starts at a few sites or flaws of the surface that should stay bare. This is one first reaction at such a site, of a precursor, a fragment of one, an inhibitor, a co-reactant or a by-product. The second reactant is a small molecule that stands for one site of a surface, and its other groups only cap the bonds that would go on into the solid. It's free in the gas, so it lacks the solid's stiffness, crowding and neighbouring sites, and a cap that bends round and binds can set a value or a trend. Each molecule is taken as a monomer, though some dimerise, as many of Al's do. The entropies and rates are those of two free molecules, so they don't give a chance of sticking to a surface. The reaction was listed by rule, so the same pair may react faster in another way, and its molecules may never have been made. A complex may be held by a cap, and needn't be the lowest. Formulas show which atoms were joined at the start, and no multiple bonds.", "method": {"program": "PySCF 2.15.1, in Gaussian basis sets with density fitting. Elements beyond Kr have scalar-relativistic core potentials, and lighter ones no relativity.", "search": "The learned potential OrbMol-v2 searched each molecule's shapes, conformers and spins. It sought the path from random guesses with the bonds half made, and by drawing the free molecules together, and followed each saddle down on both sides. Isomers of one complex are taken to interconvert freely.", "structures": "The lowest few forms of each molecule and the lowest path's saddles were relaxed in ωB97X-D3(BJ), in def2-TZVP with def2-SVP on C and H. So were that path's intermediates, and the reactants' complex and the deepest one where the potential binds them by over 34 kJ/mol, in one whole spin. That functional also gave the harmonic vibrations (by finite differences), the dipoles, the Mayer bond orders and the Hirshfeld charges, whose free atoms are spherical, spin-restricted Hartree–Fock ones.", "energies": "Single points on those structures in def2-TZVPD, with no counterpoise correction. ωB97M-V is the main method, and each molecule has the spin that is lowest in it. Open shells are unrestricted, and so is a singlet saddle, pair's complex or molecule with a partly filled d shell, where ωB97X-D3(BJ) finds that lower. Those states were tested for stability only in that functional, from which the others start. The d⁰ molecules of Cr, Ru and Os were tested too, unless a doubt says otherwise, but are taken as open shells only where all four functionals prefer that by 8 kJ/mol or more, since exact exchange favours it. Other singlet molecules are restricted and untested. r²SCAN has no exact exchange, and usually puts barriers too low. Spin–orbit coupling is left out, but for the levels of free O, OH and halogen atoms, which are from separate first-order PBE0 runs in our DFT code.", "thermal_terms": "Ideal gases at 1 bar, of rigid rotors with unscaled harmonic vibrations, each in one conformer. The entropy of modes under about 100 cm⁻¹ is damped by Grimme's formula. All the methods share these terms.", "rates": "Transition-state theory from the free reactants over each saddle, with Eckart's tunnelling. That is in series with their meeting, as hard spheres 5 Å across, and with the products' parting, by detailed balance with such a meeting (or for a single product, with its falling apart at kT/h). They're forward rates, in the limit of high pressure, with any complex in a steady state. An error of 10 kJ/mol changes one eightfold at 300 °C. The shared entropies' error can be tenfold too, and isn't in the spread.", "starts": "The second search also started from saddles that further searches had found on the potential, mostly by starting from the same molecule's at other sites."}, "known_errors": ["Against measurements on small molecules, ωB97M-V missed three of our five marks. Its reaction enthalpies are off by 7 kJ/mol on average (8%) in 27 cases with no transition metal, which passed, and by 20 (24%) in 14 with one, which missed. Its 16 rates of abstraction are off threefold on average, which passed. Its 12 other rates are off twentyfold, and their changes between like cases by 106%, which missed. The worst are its only two of transition metals: Ti(NMe2)4 with NH3 is ten million times too slow, for no known reason, and Fe(CO)4 with H2, which changes spin, 20,000 times too fast. Its 20 activation energies are off by 7 kJ/mol (42%), which missed. In that order CCSD(T), which lacks that Ti case, is off by 6%, 16%, elevenfold, eightfold and 21%. Four more cases have no calculated rate. Nearly all the rates are of silanes and germanes, and none is of Mo, W, Ru, Rh or Ir, nor of an exchange between centres, a silylation, an addition to an oxo or a transfer of O.", "In 47 random cases with a rate, most of them small, a separate search from other random starts gave one over ten times higher in 1 (2%), by 300,000 times, and over ten times lower in 2.", "DFT refines only the potential's lowest saddle for a stage, unless that fails. ", "No site's model was checked against a measurement on a surface. So a small difference between two sites may be chance."], "molecules": {"Mo(cyclo[CH2CHCHCHCHCHCH])(CO)2": {"spin": "singlet", "charges_e": ["Mo +0.37"], "dipole_D": 3.88, "symmetry_number": 1}, "C6H5OH": {"spin": "singlet", "reacting_bonds": ["H–O 0.96 Å, order 0.96"], "dipole_D": 1.35, "symmetry_number": 1}, "MoH(cyclo[CH2CHCHCHCHCHCH])(OC6H5)(CO)2": {"spin": "singlet", "reacting_bonds": ["Mo–H 1.70 Å, order 0.79", "Mo–O 2.09 Å, order 0.63"], "charges_e": ["Mo +0.42"], "dipole_D": 4.54, "symmetry_number": 1}}, "the_parted_bond_in_the_product": "H–O 3.53 Å, order 0.00", "reaction_enthalpy_at_298_K_kJ_mol": {"ωB97M-V": -71.6, "PW6B95-D3(BJ)": -54.6, "PBE0-D3(BJ)": -50.5, "r²SCAN-D4": -63.0, "range": "21.1 kJ/mol, 35% of their mean size", "signs": "agree"}, "of_which_zero_point_kJ_mol": -4.5, "reaction_entropy_at_298_K_J_mol_K": -190.6, "ωB97M-V_reaction_free_energy_at_1_bar_kJ_mol": {"100 °C": 0.6, "200 °C": 21.1, "300 °C": 41.6, "400 °C": 62.0}, "paths": [{"whole_spin": "singlet", "tries": 210, "path": "The lowest that one search found. A lower one may exist.", "another_search": "Those tries were in two searches, and the other's path is 0.5 powers of ten slower at 300 °C in ωB97M-V.", "stages": [{"saddle_between": "the reactants' complex and the product, by descents on the potential, whose saddle is like this one", "imaginary_mode_cm-1": "1128i", "enthalpy_over_the_free_reactants_at_298_K_kJ_mol": {"ωB97M-V": 2.7, "PW6B95-D3(BJ)": 5.0, "PBE0-D3(BJ)": -4.1, "r²SCAN-D4": -20.7, "range": "25.7 kJ/mol, 316% of their mean size", "signs": "differ"}, "of_which_zero_point_kJ_mol": -9.1, "entropy_at_298_K_J_mol_K": -188.9, "parting": ["H–O 1.45 Å, order 0.23"], "forming": ["Mo–H 1.69 Å, order 0.56", "Mo–O 2.19 Å, order 0.41"], "other_bonds_between_the_two": ["C–H 1.78 Å, order 0.12"], "charge_on_the_first_reactants_atoms_e": 0.23, "structure_Å": "Mo 0.00 0.00 0.00; C 0.82 -0.60 2.08; H 1.53 -0.04 2.70; C -0.54 -0.25 2.22; H -0.74 0.55 2.94; C -1.64 -0.64 1.40; H -2.55 -0.04 1.53; C -1.60 -1.55 0.32; H -2.52 -1.61 -0.27; C -0.69 -2.77 0.31; H -0.85 -3.40 1.20; H -0.92 -3.38 -0.57; C 0.76 -2.33 0.22; H 1.40 -2.81 -0.52; C 1.40 -1.52 1.14; H 2.48 -1.40 1.02; C -0.92 1.72 -0.07; O -1.44 2.75 -0.09; C -0.55 -0.42 -1.88; O -0.93 -0.75 -2.91; O 1.95 0.70 -0.70; H 0.64 1.33 -0.84; C 2.82 1.27 0.16; C 4.16 0.83 0.13; H 4.44 0.06 -0.59; C 5.10 1.39 1.00; H 6.14 1.03 0.96; C 4.74 2.38 1.91; H 5.48 2.81 2.59; C 3.41 2.82 1.93; H 3.11 3.61 2.63; C 2.46 2.28 1.07; H 1.42 2.63 1.11"}], "lowest_complexes_found": [{"what": "the reactants' complex", "enthalpy_over_the_free_reactants_at_298_K_kJ_mol": {"ωB97M-V": -79.0, "PW6B95-D3(BJ)": -80.0, "PBE0-D3(BJ)": -81.8, "r²SCAN-D4": -83.2, "range": "4.2 kJ/mol, 5% of their mean size", "signs": "agree"}, "entropy_at_298_K_J_mol_K": -187.0, "parting": ["H–O 0.97 Å, order 0.94"], "forming": ["Mo–H 3.76 Å, order 0.00", "Mo–O 3.96 Å, order 0.00"], "other_bonds_between_the_two": ["Mo–C 2.66 Å, order 0.23", "Mo–C 2.87 Å, order 0.14"], "charge_on_the_first_reactants_atoms_e": -0.13}]}], "rates": {"°C": [100, 200, 300, 400], "log10_rate_constant_cm3_per_molecule_and_s": {"ωB97M-V": [-16.7, -16.6, -16.5, -16.4], "PW6B95-D3(BJ)": [-16.9, -16.7, -16.6, -16.5], "PBE0-D3(BJ)": [-15.8, -15.9, -15.9, -15.8], "r²SCAN-D4": [-13.5, -14.0, -14.4, -14.6], "range": [3.4, 2.7, 2.2, 1.9]}, "ωB97M-V_log10_chance_per_collision": [-7.1, -7.1, -7.0, -6.9], "ωB97M-V_limited_at_300_°C_by": "a saddle", "ωB97M-V_tunnelling_factor_at_the_highest_saddle": [1.2, 1.1, 1.1, 1.0]}, "doubts": ["Some of these results are doubtful; see the notes after them."], "notes_on_the_results": {"doubts": ["In ωB97X-D3(BJ) MoH(cyclo[CH2CHCHCHCHCHCH])(OC6H5)(CO)2 has a singlet form at least 69 kJ/mol lower, in which a new C–H bond has formed and a ligand has left the Mo, so it may not last.", "The product's values are for its lowest isomer, whose new ligands are 136° apart. The path may end in a higher isomer that has them side by side, and no way between the two was sought."]}, "run_times": ["search over shapes, conformers and spins, with the learned potential OrbMol-v2, 2 runs (13 to 20 atoms): 37 to 135 s each on 4 vCPUs (AMD EPYC, Intel Xeon).", "ωB97X-D3(BJ) relaxations and vibrations, and single points in four functionals, in PySCF (20 atoms): 4,567 s on 8 vCPUs (AMD EPYC).", "ωB97X-D3(BJ) relaxations and vibrations, and single points in four functionals, in PySCF (13 atoms): 454 s on 4 vCPUs (Intel Xeon).", "search over shapes, conformers and spins, with the learned potential OrbMol-v2 (33 atoms): 249 s on 16 vCPUs (AMD EPYC).", "ωB97X-D3(BJ) relaxations and vibrations, and single points in four functionals, in PySCF (33 atoms): 17,606 s on 16 vCPUs (AMD EPYC).", "search for a reaction's path, with the learned potential OrbMol-v2, 2 runs (33 atoms): 1,432 to 1,530 s each on 16 vCPUs (Intel Xeon).", "ωB97X-D3(BJ) saddle search and vibrations, and single points in four functionals, in PySCF, 2 runs (33 atoms): 9,894 to 10,449 s each on 16 vCPUs (AMD EPYC, Intel Xeon).", "ωB97X-D3(BJ) relaxation of a complex, its vibrations, and single points in four functionals, in PySCF, 2 runs (33 atoms): 9,568 to 10,544 s each on 16 vCPUs (AMD EPYC)."]}